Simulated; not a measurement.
{"material": "R-3c Cr₂O₃(0001) on P4₂/nmc HfO₂(001)", "family": "junctions of semiconductors and insulators", "design": {"substrate": "HfO2 P4_2/nmc", "film": "Cr2O3", "fit": 1}, "method": "One abrupt interface between two stoichiometric slabs in vacuum, at 0 K, with the film strained to the substrate. Indices are on the axes of each space group's standard setting. Each crystal was relaxed beforehand in r²SCAN+rVV10 in VASP. The learned potential PET-MAD ranked its faces and endings, and with D3 chose the arrangement, and but for magnetic metals and some other magnets set the film's thinning and inner displacements and each slab's far face, which DFT holds as they are. r²SCAN+rVV10 in our DFT code (PAW, 480 eV, dipole correction) relaxed up to 6 Å on each side of the interface, and the same atoms of each slab alone, for up to three pairs of endings. The values are those of the pair with the highest work of separation less the cost of its two cuts, which is the potential's less what the bare slabs gain in DFT. Band edges are those of the unstrained bulk crystals in HSE06, plus any spin–orbit shift from r²SCAN in VASP, lined up by the atoms' potentials in each slab's middle, and followed to the interface along any field there.", "check_against_measurements": {"summary": "The valence offsets were compared with published measurements on 103 pairs, whatever face was measured, and the conduction offsets on 40, many of them derived from measured gaps. They were 0.91 and 0.93 eV off (root mean square). Half of the valence offsets were within 0.38 eV, but 19 missed by over 1 eV, and the worst by 3.9 eV. Sorted afterwards, those with a face that is said to be made neutral by a partly filled plane, or with a warning of a field, did no better than predicting no change, and those with a gap of over 6 eV were about 1.2 eV off. The work and the dipole are unchecked. About a fifth of the library was added after this comparison: most of its magnets, ordered alloys and semimetals, every crystal of over 24 atoms, and those with Pr, Nd or a noble gas.", "properties": {"valence offset": {"bar": "missed, with a mean error in a change of 0.92 eV, against a bar of 0.35 and 1.76 for predicting no change", "least_change_taken_as_resolved": "0.95 eV"}, "conduction offset": {"bar": "missed, with a mean error in a change of 0.70 eV, against a bar of 0.35 and 1.42 for predicting no change", "least_change_taken_as_resolved": "0.95 eV"}}}, "known_limit": "Our DFT code often warns that a k-mesh, which is shifted off Γ, lacks the crystal's symmetry. For 107 bulk crystals with that warning, the HSE06 gaps were within 0.1 eV of VASP's. Its effect on the slabs is untested.", "warnings": ["HSE06 can miss a magnet's gap by over 1 eV. It makes those of iron(III)'s and chromium(III)'s oxides too wide, and those of manganese(II)'s compounds too narrow.", "Nothing tests how far the two crystals would react in time, or whether this interface could be grown. Other faces, endings or oxygen contents can give very different values."], "caution": "Some of these results are doubtful; see the notes after them.", "substrate": {"formula": "HfO2", "space_group": "P4_2/nmc", "lattice_lengths_A": [3.564, 3.564, 5.152], "face": "(001)", "cells_in_the_ending": 1, "outer_planes_before_relaxing": "O, Hf at 1.0 Å, O at 2.1 Å, O at 2.6 Å", "on_the_relaxed_bare_face": "each element's outermost atom lies at a depth of 0.0 Å for O and 0.9 Å for Hf", "hse06_gap_eV": 6.3, "r2scan_rvv10_gap_without_spin_orbit_coupling_eV": 5.16, "spin_orbit_coupling_included": true, "bare_ionisation_energy_eV": 9.08, "bare_electron_affinity_eV": 2.77}, "film": {"formula": "Cr2O3", "space_group": "R-3c", "lattice_lengths_A": [4.943, 4.943, 13.626], "face": "(0001)", "cells_in_the_ending": 1, "outer_planes_before_relaxing": "Cr, O₃ at 0.9 Å, Cr at 1.9 Å, Cr at 2.3 Å", "on_the_relaxed_bare_face": "each element's outermost atom lies at a depth of 0.0 Å for Cr and 0.4 Å for O", "space_group_note": "The group is that without the spins. The cell was relaxed in a magnetic order of lower symmetry.", "note": "The lattice lengths are the unstrained crystal's, and the bare levels the strained film's.", "hse06_gap_eV": 4.54, "r2scan_rvv10_gap_without_spin_orbit_coupling_eV": 2.59, "spin_orbit_coupling_included": false, "bare_ionisation_energy_eV": 6.23, "bare_electron_affinity_eV": 1.69}, "fit": "3 cells of Cr₂O₃(0001) on 5 of HfO₂(001), with [1-210] along [110], in 63.5 Å² and 225 atoms; the film is strained by +2.0% and −1.9% in the plane and +0.1% along its normal", "values": {"valence_offset_eV": 2.39, "conduction_offset_eV": 0.63, "work_of_separation_J_per_m2": 0.94, "shortest_distance_across_A": 1.97, "interface_dipole_eV": -0.46, "alignment": "staggered (type II), with the lower conduction edge in HfO₂ and the higher valence edge in Cr₂O₃"}, "standard_errors": {}, "definitions": {"valence_offset_eV": "The film's valence edge less the substrate's.", "conduction_offset_eV": "The film's conduction edge less the substrate's.", "work_of_separation_J_per_m2": "The energy to part the interface into two relaxed slabs, with the film still strained.", "shortest_distance_across_A": "The shortest distance between an atom of the substrate and one of the film.", "interface_dipole_eV": "How far joining raises the film's levels against the substrate's, from where a common vacuum level puts them."}, "search": ["the learned potential PET-MAD, with D3's dispersion, relaxed 32 placings, and has a work of separation of 1.22 J/m² for this one", "HfO₂ ends, before relaxing and in one cell of its face, in O, Hf at 1.0 Å, O at 2.1 Å, O at 2.6 Å", "Cr₂O₃ ends, before relaxing and in one cell of its face, in Cr, O₃ at 0.9 Å, Cr at 1.9 Å, Cr at 2.3 Å", "the potential has no spin, and was given Ga in place of Cr"], "other_endings": [], "bonding": "shortest distance across 1.97 Å (Cr–O, the film's atom first); contacts within 1.17 times their covalent radii and 0.7 Å of both atoms' shortest: Cr–O 6.3 per nm² at 1.97–2.29 Å, O–Hf 3.1 per nm² at 2.20–2.26 Å", "magnetism": ["bulk Cr₂O₃ is antiferromagnetic, with 2.8 µB on Cr, which came lowest from 10 collinear starts in VASP's r²SCAN before it was relaxed, by 23 meV for each magnetic atom; longer and non-collinear orders weren't tried, and the real crystal's may differ", "in our DFT code's spheres, which differ from VASP's, its magnetic atoms nearest the interface have 2.1 µB on Cr, against 2.1 µB on Cr at the bare face; inside the slab they have 2.3 to 2.4 µB on Cr", "Cr₂O₃'s cells are counted as magnetic ones, and its slab's moments needn't cancel", "with spins started as in the bulk, the joined cell has 0.0 µB, and its parts 0.0"], "moments_of_the_structures_atoms_bohr_magnetons": [0.0, -0.0, 0.0, 0.0, -0.0, 0.0, 0.0, -0.0, 0.0, 0.0, -0.0, 0.0, -0.0, -0.0, 0.0, -0.0, -0.0, 0.0, -0.0, -0.0, -0.03, 0.0, -0.0, 0.0, 0.0, -0.0, 0.0, 0.0, -0.0, 0.0, 0.0, -0.0, 0.0, -0.0, -0.0, -0.0, -0.0, -0.0, -0.0, -0.0, -0.01, -0.02, 0.0, -0.0, 0.0, 0.0, -0.0, 0.0, 0.0, -0.0, 0.0, 0.0, -0.0, 0.0, -0.0, -0.0, -0.0, -0.0, -0.0, -0.0, -0.0, -0.0, -0.02, 0.0, -0.0, 0.0, 0.0, -0.0, 0.0, 0.0, -0.0, 0.0, 0.0, -0.0, 0.0, -0.0, -0.0, 0.0, -0.0, -0.0, 0.0, -0.0, -0.01, -0.03, 0.0, -0.0, 0.0, 0.0, -0.0, 0.0, 0.0, -0.0, 0.0, 0.0, -0.0, 0.0, -0.0, -0.0, -0.0, -0.0, -0.0, -0.0, -0.0, -0.01, -0.0, 2.08, -0.05, -0.04, -0.05, -2.22, 2.34, 0.01, -0.0, 0.0, -2.29, 2.29, -0.0, 0.01, 0.0, -2.32, 2.35, 0.01, -0.01, -0.0, -2.33, 2.33, -0.01, 0.01, 0.0, -2.33, 2.33, 0.0, -0.01, 0.0, -2.31, 2.36, -0.0, 0.01, 0.01, -2.35, 2.21, 0.0, 0.0, 0.02, -2.14, 2.08, -0.05, -0.04, -0.05, -2.22, 2.34, 0.01, -0.0, 0.0, -2.29, 2.29, -0.0, 0.01, 0.0, -2.32, 2.35, 0.01, -0.01, -0.0, -2.33, 2.33, -0.01, 0.01, 0.0, -2.33, 2.33, 0.01, -0.0, 0.0, -2.31, 2.31, -0.0, 0.01, 0.01, -2.29, 2.2, 0.01, -0.0, 0.01, -2.12, 2.08, -0.05, -0.04, -0.05, -2.22, 2.34, 0.01, -0.0, 0.0, -2.29, 2.29, -0.0, 0.01, 0.0, -2.32, 2.35, 0.01, -0.01, -0.0, -2.33, 2.33, -0.01, 0.01, 0.0, -2.33, 2.33, 0.01, -0.01, 0.0, -2.34, 2.33, 0.0, -0.01, -0.01, -2.33, 2.22, 0.01, 0.0, 0.03, -2.11], "structure": {"cell_A": [[3.564, 3.564, 0.0], [-10.693, 7.128, 0.0], [0.0, 0.0, 50.4]], "symbols": "O Hf O O Hf O O Hf O O Hf O O Hf O O Hf O O Hf O O Hf O O Hf O O Hf O O Hf O O Hf O O Hf O O Hf O O Hf O O Hf O O Hf O O Hf O O Hf O O Hf O O Hf O O Hf O O Hf O O Hf O O Hf O O Hf O O Hf O O Hf O O Hf O O Hf O O Hf O O Hf O O Hf O O Hf O O Hf O Cr O O O Cr Cr O O O Cr Cr O O O Cr Cr O O O Cr Cr O O O Cr Cr O O O Cr Cr O O O Cr Cr O O O Cr Cr O O O Cr Cr O O O Cr Cr O O O Cr Cr O O O Cr Cr O O O Cr Cr O O O Cr Cr O O O Cr Cr O O O Cr Cr O O O Cr Cr O O O Cr Cr O O O Cr Cr O O O Cr Cr O O O Cr Cr O O O Cr Cr O O O Cr Cr O O O Cr", "substrate_atoms": 105, "positions_from_the_learned_potential_A": [[-5.37, 7.14, 7.24], [-5.37, 8.92, 8.19], [-7.15, 8.92, 9.12], [-5.37, 7.14, 9.85], [-7.15, 7.13, 10.83], [-7.13, 8.91, 11.82], [-5.34, 7.13, 12.42], [-5.35, 8.91, 13.44], [-7.13, 8.91, 14.47], [-5.35, 7.13, 14.97], [-7.13, 7.13, 16.01], [-7.13, 8.91, 17.05], [-5.35, 7.13, 17.55], [-5.35, 8.91, 18.59], [-7.09, 8.97, 19.64], [-5.45, 6.98, 20.19], [-7.06, 7.4, 21.34], [-6.61, 9.17, 22.17], [-5.21, 7.18, 22.86], [-5.04, 9.07, 23.65], [-6.53, 8.88, 24.98], [-1.81, 3.57, 7.24], [-1.8, 5.35, 8.19], [-3.59, 5.36, 9.12], [-1.8, 3.57, 9.85], [-3.59, 3.56, 10.83], [-3.57, 5.35, 11.82], [-1.78, 3.56, 12.42], [-1.78, 5.35, 13.44], [-3.56, 5.35, 14.47], [-1.78, 3.56, 14.97], [-3.56, 3.56, 16.01], [-3.56, 5.35, 17.05], [-1.78, 3.56, 17.55], [-1.78, 5.35, 18.59], [-3.58, 5.22, 19.59], [-1.74, 3.55, 20.15], [-3.53, 3.52, 21.11], [-3.91, 5.2, 22.06], [-1.61, 3.85, 22.99], [-1.79, 5.42, 24.37], [-3.83, 4.82, 24.79], [-1.81, 7.14, 7.24], [-5.37, 5.35, 8.19], [-7.15, 5.36, 9.12], [-1.8, 7.14, 9.85], [-3.59, 7.13, 10.83], [-7.13, 5.35, 11.82], [-5.34, 3.56, 12.42], [-5.35, 5.35, 13.44], [-7.13, 5.35, 14.47], [-5.35, 3.56, 14.97], [-3.56, 7.13, 16.01], [-7.13, 5.35, 17.05], [-5.35, 3.56, 17.55], [-5.35, 5.35, 18.59], [-7.15, 5.0, 19.53], [-1.79, 6.88, 20.28], [-3.62, 7.07, 21.19], [-7.06, 5.42, 22.08], [-2.09, 6.88, 23.03], [-5.37, 5.28, 23.6], [-6.97, 5.42, 24.74], [-8.94, 7.14, 7.24], [1.76, 1.79, 8.19], [-0.02, 1.79, 9.12], [-8.93, 7.14, 9.85], [3.54, 3.56, 10.83], [-0.0, 1.78, 11.82], [-8.91, 7.13, 12.42], [1.78, 1.78, 13.44], [0.0, 1.78, 14.47], [-8.91, 7.13, 14.97], [0.0, 0.0, 16.01], [0.0, 1.78, 17.05], [-8.91, 7.13, 17.55], [1.78, 1.78, 18.59], [-0.01, 1.64, 19.57], [-8.8, 7.19, 20.27], [0.0, 0.12, 21.15], [-0.11, 1.84, 22.16], [-8.47, 7.5, 23.21], [-8.57, 9.07, 24.53], [0.05, 2.15, 24.83], [1.76, 3.57, 7.24], [-1.8, 1.79, 8.19], [-0.02, 5.36, 9.12], [1.76, 3.57, 9.85], [-0.02, 3.56, 10.83], [-0.0, 5.35, 11.82], [1.78, 3.56, 12.42], [-1.78, 1.78, 13.44], [0.0, 5.35, 14.47], [1.78, 3.56, 14.97], [0.0, 3.56, 16.01], [0.0, 5.35, 17.05], [1.78, 3.56, 17.55], [-1.78, 1.78, 18.59], [0.02, 5.29, 19.6], [1.74, 3.44, 20.3], [-0.06, 3.64, 21.27], [0.49, 5.38, 22.1], [2.13, 3.47, 23.31], [-1.69, 1.9, 23.73], [0.17, 5.45, 24.68], [-5.89, 8.69, 43.16], [-8.16, 6.33, 43.01], [-7.59, 9.15, 42.99], [-5.55, 6.96, 43.01], [-8.68, 7.89, 42.09], [-6.7, 5.89, 41.75], [-7.22, 7.49, 40.73], [1.64, 2.21, 40.75], [-9.79, 6.77, 40.76], [-5.93, 8.66, 39.89], [-8.65, 7.86, 39.31], [-7.36, 9.03, 38.48], [-5.53, 7.18, 38.47], [-8.37, 6.18, 38.47], [-6.7, 5.89, 37.52], [-5.89, 8.64, 37.15], [-9.98, 6.69, 36.19], [-7.06, 7.35, 36.2], [-4.22, 8.35, 36.2], [-8.68, 7.87, 35.25], [-6.68, 5.87, 34.88], [0.56, 1.1, 33.93], [-8.3, 6.39, 33.93], [-7.58, 8.95, 33.93], [-5.91, 8.67, 32.98], [-8.66, 7.85, 32.61], [-4.43, 8.28, 31.65], [-6.27, 10.12, 31.66], [-6.99, 7.56, 31.66], [-6.72, 5.86, 30.83], [-5.91, 8.63, 30.26], [-8.14, 6.16, 29.47], [-7.53, 9.15, 29.35], [-5.64, 6.93, 29.48], [-8.61, 7.73, 28.54], [-6.66, 5.76, 27.99], [-7.18, 7.4, 27.26], [1.92, 2.39, 26.62], [-9.71, 6.81, 27.23], [-5.93, 8.62, 26.78], [-4.7, 3.94, 43.16], [-3.41, 5.14, 43.01], [-6.4, 4.39, 42.99], [-0.8, 5.78, 43.01], [-3.93, 6.7, 42.09], [-1.94, 4.7, 41.75], [-2.47, 6.3, 40.73], [-4.3, 8.15, 40.75], [-5.04, 5.58, 40.76], [-4.74, 3.91, 39.89], [-3.9, 6.67, 39.31], [-6.17, 4.27, 38.48], [-0.77, 6.0, 38.47], [-3.62, 4.99, 38.47], [-1.95, 4.71, 37.52], [-4.7, 3.89, 37.15], [-5.23, 5.51, 36.19], [-2.31, 6.16, 36.2], [-3.03, 3.6, 36.2], [-3.93, 6.68, 35.25], [-1.92, 4.68, 34.88], [-5.38, 7.05, 33.93], [-3.55, 5.2, 33.93], [-2.83, 7.77, 33.93], [-4.72, 3.91, 32.98], [-3.91, 6.66, 32.61], [-3.25, 3.53, 31.65], [-5.08, 5.37, 31.66], [-2.24, 6.37, 31.66], [-1.95, 4.68, 30.82], [-4.65, 3.91, 30.19], [-3.31, 5.12, 29.37], [-6.3, 4.36, 29.37], [-0.77, 5.88, 29.24], [-4.03, 6.69, 28.57], [-1.78, 4.8, 27.98], [-1.97, 6.19, 26.31], [-4.25, 8.07, 27.24], [-4.96, 5.56, 27.26], [-4.37, 4.06, 26.45], [0.05, 2.75, 43.16], [1.34, 3.96, 43.01], [-1.65, 3.21, 42.99], [0.39, 1.02, 43.01], [-2.74, 1.95, 42.09], [2.81, 3.51, 41.75], [-1.28, 1.55, 40.73], [-3.11, 3.4, 40.75], [-0.28, 4.39, 40.76], [0.01, 2.72, 39.89], [-2.71, 1.92, 39.31], [-1.42, 3.09, 38.48], [0.41, 1.24, 38.47], [1.13, 3.81, 38.47], [2.8, 3.52, 37.52], [0.05, 2.7, 37.15], [-0.47, 4.32, 36.19], [-1.12, 1.41, 36.2], [1.72, 2.41, 36.2], [-2.74, 1.93, 35.25], [2.83, 3.5, 34.88], [-0.63, 5.86, 33.93], [1.21, 4.02, 33.93], [-1.64, 3.01, 33.93], [0.03, 2.73, 32.98], [-2.72, 1.91, 32.61], [1.51, 2.34, 31.65], [-0.33, 4.18, 31.66], [-1.05, 1.62, 31.66], [2.79, 3.53, 30.81], [0.11, 2.73, 30.2], [1.43, 3.87, 29.37], [-1.52, 3.29, 29.43], [0.43, 1.05, 29.39], [-2.61, 2.0, 28.36], [2.86, 3.47, 28.0], [-1.15, 1.53, 27.22], [-2.79, 3.53, 27.11], [-0.14, 4.37, 27.22], [0.08, 2.7, 26.64]], "relaxed_positions_A": [[-5.37, 7.14, 7.24], [-5.37, 8.92, 8.19], [-7.15, 8.92, 9.12], [-5.37, 7.14, 9.85], [-7.15, 7.13, 10.83], [-7.13, 8.91, 11.82], [-5.34, 7.13, 12.42], [-5.35, 8.91, 13.44], [-7.13, 8.91, 14.47], [-5.35, 7.13, 14.97], [-7.13, 7.13, 16.01], [-7.13, 8.91, 17.05], [-5.35, 7.13, 17.55], [-5.35, 8.91, 18.59], [-7.12, 9.0, 19.63], [-5.47, 7.0, 20.17], [-7.1, 7.41, 21.34], [-6.77, 9.22, 22.16], [-5.33, 7.22, 22.82], [-5.17, 9.12, 23.6], [-6.71, 9.02, 24.86], [-1.81, 3.57, 7.24], [-1.8, 5.35, 8.19], [-3.59, 5.36, 9.12], [-1.8, 3.57, 9.85], [-3.59, 3.56, 10.83], [-3.57, 5.35, 11.82], [-1.78, 3.56, 12.42], [-1.78, 5.35, 13.44], [-3.56, 5.35, 14.47], [-1.78, 3.56, 14.97], [-3.56, 3.56, 16.01], [-3.56, 5.35, 17.05], [-1.78, 3.56, 17.55], [-1.78, 5.35, 18.59], [-3.59, 5.18, 19.56], [-1.62, 3.65, 20.29], [-3.54, 3.54, 21.04], [-3.99, 5.19, 22.06], [-1.49, 3.88, 23.3], [-1.93, 5.48, 24.5], [-3.9, 5.11, 24.8], [-1.81, 7.14, 7.24], [-5.37, 5.35, 8.19], [-7.15, 5.36, 9.12], [-1.8, 7.14, 9.85], [-3.59, 7.13, 10.83], [-7.13, 5.35, 11.82], [-5.34, 3.56, 12.42], [-5.35, 5.35, 13.44], [-7.13, 5.35, 14.47], [-5.35, 3.56, 14.97], [-3.56, 7.13, 16.01], [-7.13, 5.35, 17.05], [-5.35, 3.56, 17.55], [-5.35, 5.35, 18.59], [-7.15, 4.99, 19.52], [-1.85, 6.87, 20.3], [-3.66, 7.08, 21.22], [-7.14, 5.43, 22.05], [-2.22, 6.91, 23.14], [-5.47, 5.32, 23.61], [-7.11, 5.48, 24.71], [-8.94, 7.14, 7.24], [1.76, 1.79, 8.19], [-0.02, 1.79, 9.12], [-8.93, 7.14, 9.85], [3.54, 3.56, 10.83], [-0.0, 1.78, 11.82], [-8.91, 7.13, 12.42], [1.78, 1.78, 13.44], [0.0, 1.78, 14.47], [-8.91, 7.13, 14.97], [0.0, 0.0, 16.01], [0.0, 1.78, 17.05], [-8.91, 7.13, 17.55], [1.78, 1.78, 18.59], [-0.02, 1.57, 19.53], [-8.8, 7.18, 20.23], [-0.02, 0.14, 21.07], [-0.34, 1.76, 22.19], [-8.56, 7.53, 23.12], [-8.72, 9.02, 24.53], [-0.05, 1.76, 24.86], [1.76, 3.57, 7.24], [-1.8, 1.79, 8.19], [-0.02, 5.36, 9.12], [1.76, 3.57, 9.85], [-0.02, 3.56, 10.83], [-0.0, 5.35, 11.82], [1.78, 3.56, 12.42], [-1.78, 1.78, 13.44], [0.0, 5.35, 14.47], [1.78, 3.56, 14.97], [0.0, 3.56, 16.01], [0.0, 5.35, 17.05], [1.78, 3.56, 17.55], [-1.78, 1.78, 18.59], [0.06, 5.48, 19.57], [1.65, 3.44, 20.36], [-0.02, 3.65, 21.56], [0.41, 5.52, 22.2], [1.61, 3.47, 23.38], [-1.83, 1.91, 23.88], [0.02, 5.9, 24.85], [-5.7, 8.67, 43.1], [-7.97, 6.31, 42.95], [-7.4, 9.12, 42.93], [-5.36, 6.94, 42.95], [-8.49, 7.86, 42.03], [-6.51, 5.86, 41.69], [-7.03, 7.46, 40.67], [1.83, 2.18, 40.69], [-9.6, 6.74, 40.7], [-5.74, 8.64, 39.83], [-8.46, 7.84, 39.26], [-7.17, 9.0, 38.42], [-5.34, 7.16, 38.41], [-8.18, 6.16, 38.41], [-6.51, 5.87, 37.46], [-5.7, 8.61, 37.09], [-9.79, 6.67, 36.14], [-6.87, 7.32, 36.14], [-4.03, 8.32, 36.14], [-8.5, 7.84, 35.19], [-6.49, 5.85, 34.82], [0.75, 1.08, 33.87], [-8.11, 6.37, 33.87], [-7.39, 8.93, 33.87], [-5.72, 8.64, 32.92], [-8.47, 7.82, 32.55], [-4.25, 8.25, 31.59], [-6.08, 10.09, 31.6], [-6.8, 7.53, 31.6], [-6.52, 5.84, 30.66], [-5.71, 8.62, 30.28], [-8.02, 6.26, 29.35], [-7.36, 9.09, 29.3], [-5.39, 6.91, 29.36], [-8.49, 7.81, 28.26], [-6.52, 5.8, 28.1], [-6.98, 7.39, 27.1], [1.85, 2.26, 26.7], [-9.63, 6.77, 27.07], [-5.73, 8.61, 26.57], [-4.51, 3.92, 43.1], [-3.22, 5.12, 42.95], [-6.21, 4.37, 42.93], [-0.61, 5.75, 42.95], [-3.74, 6.68, 42.03], [-1.75, 4.68, 41.69], [-2.28, 6.28, 40.67], [-4.11, 8.12, 40.69], [-4.85, 5.55, 40.7], [-4.55, 3.89, 39.83], [-3.71, 6.65, 39.26], [-5.98, 4.25, 38.42], [-0.58, 5.97, 38.41], [-3.43, 4.97, 38.41], [-1.76, 4.68, 37.46], [-4.51, 3.86, 37.09], [-5.04, 5.48, 36.14], [-2.12, 6.13, 36.14], [-2.84, 3.57, 36.14], [-3.74, 6.66, 35.19], [-1.74, 4.66, 34.82], [-5.19, 7.02, 33.87], [-3.36, 5.18, 33.87], [-2.64, 7.74, 33.87], [-4.53, 3.89, 32.92], [-3.72, 6.63, 32.55], [-3.06, 3.5, 31.59], [-4.89, 5.34, 31.6], [-2.05, 6.34, 31.6], [-1.77, 4.67, 30.66], [-4.53, 3.88, 30.29], [-3.23, 5.03, 29.35], [-6.19, 4.31, 29.36], [-0.66, 5.79, 29.34], [-3.77, 6.59, 28.31], [-1.74, 4.71, 28.08], [-2.09, 6.12, 26.66], [-4.13, 8.1, 27.24], [-4.89, 5.4, 27.21], [-4.31, 3.9, 26.34], [0.24, 2.73, 43.1], [1.53, 3.93, 42.95], [-1.46, 3.18, 42.93], [0.58, 1.0, 42.95], [-2.55, 1.92, 42.03], [3.0, 3.49, 41.69], [-1.09, 1.52, 40.67], [-2.92, 3.37, 40.69], [-0.1, 4.37, 40.7], [0.2, 2.7, 39.83], [-2.52, 1.9, 39.26], [-1.23, 3.06, 38.42], [0.6, 1.22, 38.41], [1.32, 3.78, 38.41], [2.99, 3.49, 37.46], [0.24, 2.67, 37.09], [-0.28, 4.29, 36.14], [-0.93, 1.38, 36.14], [1.91, 2.38, 36.14], [-2.55, 1.9, 35.19], [3.02, 3.47, 34.82], [-0.44, 5.83, 33.87], [1.4, 3.99, 33.87], [-1.45, 2.99, 33.87], [0.22, 2.7, 32.92], [-2.53, 1.88, 32.55], [1.7, 2.31, 31.59], [-0.14, 4.15, 31.6], [-0.86, 1.59, 31.6], [2.98, 3.46, 30.63], [0.22, 2.67, 30.28], [1.49, 3.82, 29.33], [-1.4, 3.2, 29.34], [0.49, 0.99, 29.27], [-2.56, 1.9, 28.34], [2.97, 3.42, 28.01], [-1.18, 1.39, 27.09], [-2.71, 3.44, 27.08], [-0.08, 4.35, 27.2], [-0.02, 2.66, 26.61]], "largest_force_eV_per_A": 0.062}, "notes_on_the_results": {"warnings": ["Alone, the slab of Cr₂O₃ has states deep in its gap, as a face that isn't fully reconstructed does. Its bare levels, the dipole and the work may therefore be far from a real surface's, and so may the line-up where the crystals hardly bond."]}, "run_times": ["structure search with the learned potential PET-MAD and D3 (225 atoms): 783 s on 16 vCPUs (AMD EPYC).", "r²SCAN+rVV10 potentials and edges of a bulk crystal in our DFT code, 2 runs (6 to 10 atoms): 4 to 21 s each on 16 vCPUs (AMD EPYC).", "HSE06 band edges of a bulk crystal in our DFT code, 2 runs (6 to 10 atoms): 7 to 43 s each on 16 vCPUs (AMD EPYC, Intel Xeon).", "r²SCAN+rVV10 relaxation of a slab in our DFT code, 2 runs (225 atoms): 1,098 to 3,826 s each on 60 vCPUs (Intel Xeon).", "r²SCAN+rVV10 single point of a slab in our DFT code (225 atoms): 417 s on 60 vCPUs (AMD EPYC).", "r²SCAN+rVV10 relaxation of a slab in our DFT code, 2 runs (105 to 120 atoms): 120 to 554 s each on 16 vCPUs (AMD EPYC).", "r²SCAN+rVV10 single point of a slab in our DFT code, 2 runs (105 to 120 atoms): 102 to 167 s each on 16 vCPUs (AMD EPYC, Intel Xeon)."]}